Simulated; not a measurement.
{"reaction": "TiF4 + HI → TiF3I + HF", "what": "Protolysis in the gas: the I of HI takes the place of F on Ti, and that leaves with its H.", "about": "One reaction of two uncharged molecules in the gas. The first is a precursor for atomic layer or chemical vapour deposition, a fragment of one or the product of its earlier exchanges, and the other a co-reactant, etchant, by-product or radical that it may meet. Such reactions run where doses overlap, and are only analogues of those on a surface. The reaction was listed by rule, so the same pair may react faster in another way, and its molecules may never have been made. Each is taken as a monomer, though some, such as BH3 and many of Al's, dimerise. Formulas show which atoms are joined, and no multiple bonds.", "method": {"program": "PySCF 2.15.1, in Gaussian basis sets with density fitting. Elements beyond Kr have scalar-relativistic core potentials, and lighter ones no relativity.", "search": "The learned potential OrbMol-v2 searched each molecule's shapes, conformers and spins. It sought the path from random guesses with the bonds half made, and by drawing the free molecules together, and followed each saddle down on both sides. Isomers of one complex are taken to interconvert freely.", "structures": "The lowest few forms of each molecule and the lowest path's saddles were relaxed in ωB97X-D3(BJ), in def2-TZVP with def2-SVP on C and H. So were that path's intermediates, and the reactants' complex and the deepest one where the potential binds them by over 34 kJ/mol, in one whole spin. That functional also gave the harmonic vibrations (by finite differences), the dipoles, the Mayer bond orders and the Hirshfeld charges, whose free atoms are spherical, spin-restricted Hartree–Fock ones.", "energies": "Single points on those structures in def2-TZVPD, with no counterpoise correction. ωB97M-V is the main method, and each molecule has the spin that is lowest in it. Open shells are unrestricted, and so is a singlet saddle, pair's complex or molecule with a partly filled d shell, where ωB97X-D3(BJ) finds that lower. Those states were tested for stability only in that functional, from which the others start. The d⁰ molecules of Cr, Ru and Os were tested too, unless a doubt says otherwise, but are taken as open shells only where all four functionals prefer that by 8 kJ/mol or more, since exact exchange favours it. Other singlet molecules are restricted and untested. r²SCAN has no exact exchange, and usually puts barriers too low. Spin–orbit coupling is left out, but for the levels of free O, OH and halogen atoms, which are from separate first-order PBE0 runs in our DFT code.", "CCSD(T)": "On restricted Hartree–Fock orbitals with a frozen core, in def2-TZVPP, plus MP2's change on going to def2-QZVPP. It isn't extrapolated to a complete basis. Transition metals' outer s and p shells, and the d shells of Ga to Br and In to I, are correlated in these valence bases with no counterpoise correction, which overbinds their saddles and complexes (by up to 26 kJ/mol, or 39%, in a few tests in MP2).", "thermal_terms": "Ideal gases at 1 bar, of rigid rotors with unscaled harmonic vibrations, each in one conformer. The entropy of modes under about 100 cm⁻¹ is damped by Grimme's formula. All the methods share these terms.", "rates": "Transition-state theory from the free reactants over each saddle, with Eckart's tunnelling. That is in series with their meeting, as hard spheres 5 Å across, and with the products' parting, by detailed balance with such a meeting (or for a single product, with its falling apart at kT/h). They're forward rates, in the limit of high pressure, with any complex in a steady state. An error of 10 kJ/mol changes one eightfold at 300 °C. The shared entropies' error can be tenfold too, and isn't in the spread."}, "known_errors": ["Against measurements on small molecules, ωB97M-V missed three of our five marks. Its reaction enthalpies are off by 7 kJ/mol on average (8%) in 27 cases with no transition metal, which passed, and by 20 (24%) in 14 with one, which missed. Its 16 rates of abstraction are off threefold on average, which passed. Its 12 other rates are off twentyfold, and their changes between like cases by 106%, which missed. The worst are its only two of transition metals: Ti(NMe2)4 with NH3 is ten million times too slow, for no known reason, and Fe(CO)4 with H2, which changes spin, 20,000 times too fast. Its 20 activation energies are off by 7 kJ/mol (42%), which missed. In that order CCSD(T), which lacks that Ti case, is off by 6%, 16%, elevenfold, eightfold and 21%. Four more cases have no calculated rate. Nearly all the rates are of silanes and germanes, and none is of Mo, W, Ru, Rh or Ir, nor of an exchange between centres, a silylation, an addition to an oxo or a transfer of O.", "In 47 random cases with a rate, most of them small, a separate search from other random starts gave one over ten times higher in 1 (2%), by 300,000 times, and over ten times lower in 2.", "DFT refines only the potential's lowest saddle for a stage, unless that fails. "], "molecules": {"TiF4": {"spin": "singlet", "reacting_bonds": ["Ti–F 1.74 Å, order 0.98"], "dipole_D": 0.0, "symmetry_number": 12}, "HI": {"spin": "singlet", "reacting_bonds": ["H–I 1.61 Å, order 0.99"], "dipole_D": 0.51, "symmetry_number": 1}, "TiF3I": {"spin": "singlet", "reacting_bonds": ["Ti–I 2.52 Å, order 1.19"], "dipole_D": 0.54, "symmetry_number": 3}, "HF": {"spin": "singlet", "reacting_bonds": ["H–F 0.93 Å, order 0.97"], "dipole_D": 1.9, "symmetry_number": 1}}, "reaction_enthalpy_at_298_K_kJ_mol": {"ωB97M-V": 48.4, "PW6B95-D3(BJ)": 38.3, "PBE0-D3(BJ)": 36.4, "r²SCAN-D4": 42.2, "CCSD(T)": 34.7, "range": "13.7 kJ/mol, 34% of their mean size", "signs": "agree"}, "of_which_zero_point_kJ_mol": 6.4, "reaction_entropy_at_298_K_J_mol_K": 9.2, "ωB97M-V_reaction_free_energy_at_1_bar_kJ_mol": {"100 °C": 45.0, "200 °C": 44.2, "300 °C": 43.4, "400 °C": 42.5}, "paths": [{"whole_spin": "singlet", "tries": 192, "path": "The lowest found. A lower one may exist.", "stages": [{"saddle_between": "the reactants' complex and the products' complex, by descents in DFT", "imaginary_mode_cm-1": "741i", "enthalpy_over_the_free_reactants_at_298_K_kJ_mol": {"ωB97M-V": 68.3, "PW6B95-D3(BJ)": 64.5, "PBE0-D3(BJ)": 56.1, "r²SCAN-D4": 48.5, "CCSD(T)": 61.9, "range": "19.8 kJ/mol, 33% of their mean size", "signs": "agree"}, "of_which_zero_point_kJ_mol": -0.1, "entropy_at_298_K_J_mol_K": -129.5, "parting": ["Ti–F 1.95 Å, order 0.53", "H–I 1.82 Å, order 0.57"], "forming": ["Ti–I 2.90 Å, order 0.58", "H–F 1.22 Å, order 0.35"], "charge_on_the_first_reactants_atoms_e": -0.06, "structure_Å": "Ti 0.00 0.00 0.00; F 0.31 0.09 1.70; F -1.66 -0.35 -0.33; F 0.75 -1.52 -0.40; F 1.16 0.85 -1.32; I -0.55 2.84 -0.07; H 0.67 1.94 -1.08"}]}], "rates": {"°C": [100, 200, 300, 400], "log10_rate_constant_cm3_per_molecule_and_s": {"ωB97M-V": [-22.6, -20.5, -19.1, -18.1], "PW6B95-D3(BJ)": [-22.1, -20.1, -18.8, -17.8], "PBE0-D3(BJ)": [-20.9, -19.2, -18.0, -17.1], "r²SCAN-D4": [-19.9, -18.3, -17.3, -16.6], "CCSD(T)": [-21.7, -19.8, -18.5, -17.6], "range": [2.7, 2.2, 1.8, 1.5]}, "ωB97M-V_log10_chance_per_collision": [-13.1, -11.0, -9.7, -8.7], "ωB97M-V_limited_at_300_°C_by": "a saddle", "ωB97M-V_tunnelling_factor_at_the_highest_saddle": [1.4, 1.3, 1.2, 1.1]}, "run_times": ["search over shapes, conformers and spins, with the learned potential OrbMol-v2, 4 runs (2 to 5 atoms): 7 to 19 s each on 4 vCPUs (AMD EPYC, Intel Xeon).", "ωB97X-D3(BJ) relaxations and vibrations, and single points in four functionals, in PySCF, 2 runs (5 atoms): 105 to 147 s each on 8 vCPUs (AMD EPYC).", "ωB97X-D3(BJ) relaxations and vibrations, and single points in four functionals, in PySCF, 2 runs (2 atoms): 10 to 11 s each on 4 vCPUs (AMD EPYC).", "search for a reaction's path, with the learned potential OrbMol-v2, 2 runs (7 atoms): 98 to 152 s each on 16 vCPUs (AMD EPYC, Intel Xeon).", "ωB97X-D3(BJ) saddle search and vibrations, and single points in four functionals, in PySCF (7 atoms): 873 s on 8 vCPUs (AMD EPYC).", "CCSD(T) in a triple-zeta basis, and MP2 in that and a quadruple-zeta one, in PySCF (7 atoms): 959 s on 16 vCPUs (AMD EPYC).", "CCSD(T) in a triple-zeta basis, and MP2 in that and a quadruple-zeta one, in PySCF, 2 runs (5 atoms): 162 to 581 s each on 8 vCPUs (AMD EPYC).", "CCSD(T) in a triple-zeta basis, and MP2 in that and a quadruple-zeta one, in PySCF, 2 runs (2 atoms): 4 to 5 s each on 4 vCPUs (AMD EPYC)."]}